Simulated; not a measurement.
{"material": "R-3 ScCl₃(0001) on P6₃/mmc WS₂(0001)", "family": "junctions of semiconductors and insulators", "design": {"substrate": "WS2", "film": "ScCl3", "fit": 1}, "method": "One abrupt interface between two stoichiometric slabs in vacuum, at 0 K, with the film strained to the substrate. Indices are on the axes of each space group's standard setting. Each crystal was relaxed beforehand in r²SCAN+rVV10 in VASP. The learned potential PET-MAD ranked its faces and endings, and with D3 chose the arrangement, and but for magnetic metals and some other magnets set the film's thinning and inner displacements and each slab's far face, which DFT holds as they are. r²SCAN+rVV10 in our DFT code (PAW, 480 eV, dipole correction) relaxed up to 6 Å on each side of the interface, and the same atoms of each slab alone, for up to three pairs of endings. The values are those of the pair with the highest work of separation less the cost of its two cuts, which is the potential's less what the bare slabs gain in DFT. Band edges are those of the unstrained bulk crystals in HSE06, plus any spin–orbit shift from r²SCAN in VASP, lined up by the atoms' potentials in each slab's middle, and followed to the interface along any field there.", "check_against_measurements": {"summary": "The valence offsets were compared with published measurements on 103 pairs, whatever face was measured, and the conduction offsets on 40, many of them derived from measured gaps. They were 0.91 and 0.93 eV off (root mean square). Half of the valence offsets were within 0.38 eV, but 19 missed by over 1 eV, and the worst by 3.9 eV. Sorted afterwards, those with a face that is said to be made neutral by a partly filled plane, or with a warning of a field, did no better than predicting no change, and those with a gap of over 6 eV were about 1.2 eV off. The work and the dipole are unchecked. About a fifth of the library was added after this comparison: most of its magnets, ordered alloys and semimetals, every crystal of over 24 atoms, and those with Pr, Nd or a noble gas.", "properties": {"valence offset": {"bar": "missed, with a mean error in a change of 0.92 eV, against a bar of 0.35 and 1.76 for predicting no change", "least_change_taken_as_resolved": "0.95 eV"}, "conduction offset": {"bar": "missed, with a mean error in a change of 0.70 eV, against a bar of 0.35 and 1.42 for predicting no change", "least_change_taken_as_resolved": "0.95 eV"}}}, "known_limit": "Our DFT code often warns that a k-mesh, which is shifted off Γ, lacks the crystal's symmetry. For 107 bulk crystals with that warning, the HSE06 gaps were within 0.1 eV of VASP's. Its effect on the slabs is untested.", "warnings": ["Nothing tests how far the two crystals would react in time, or whether this interface could be grown. Other faces, endings or oxygen contents can give very different values."], "substrate": {"formula": "WS2", "space_group": "P6_3/mmc", "lattice_lengths_A": [3.167, 3.167, 12.419], "face": "(0001)", "cells_in_the_ending": 1, "outer_planes_before_relaxing": "S, W at 1.6 Å", "on_the_relaxed_bare_face": "each element's outermost atom lies at a depth of 0.0 Å for S and 1.6 Å for W", "hse06_gap_eV": 1.5, "r2scan_rvv10_gap_without_spin_orbit_coupling_eV": 1.11, "spin_orbit_coupling_included": true, "bare_ionisation_energy_eV": 5.46, "bare_electron_affinity_eV": 3.95}, "film": {"formula": "ScCl3", "space_group": "R-3", "lattice_lengths_A": [6.348, 6.348, 17.608], "face": "(0001)", "cells_in_the_ending": 1, "outer_planes_before_relaxing": "Cl₃, Sc₂ at 1.4 Å, Cl₃ at 2.8 Å", "on_the_relaxed_bare_face": "each element's outermost atom lies at a depth of 0.0 Å for Cl and 1.4 Å for Sc", "note": "The lattice lengths are the unstrained crystal's, and the bare levels the strained film's.", "hse06_gap_eV": 5.15, "r2scan_rvv10_gap_without_spin_orbit_coupling_eV": 4.08, "spin_orbit_coupling_included": false, "bare_ionisation_energy_eV": 8.87, "bare_electron_affinity_eV": 3.72}, "fit": "1 cell of ScCl₃(0001) on 4 of WS₂(0001), with [2-1-10] along [11-20], in 34.8 Å² and 80 atoms; the film is strained by −0.2% and −0.2% in the plane and +0.7% along its normal", "values": {"valence_offset_eV": -3.45, "conduction_offset_eV": 0.2, "work_of_separation_J_per_m2": 0.23, "shortest_distance_across_A": 3.47, "interface_dipole_eV": -0.04, "alignment": "straddling (type I), with the lower conduction edge in WS₂ and the higher valence edge in WS₂"}, "standard_errors": {}, "definitions": {"valence_offset_eV": "The film's valence edge less the substrate's.", "conduction_offset_eV": "The film's conduction edge less the substrate's.", "work_of_separation_J_per_m2": "The energy to part the interface into two relaxed slabs, with the film still strained.", "shortest_distance_across_A": "The shortest distance between an atom of the substrate and one of the film.", "interface_dipole_eV": "How far joining raises the film's levels against the substrate's, from where a common vacuum level puts them."}, "search": ["the learned potential PET-MAD, with D3's dispersion, relaxed 32 placings, and has a work of separation of 0.27 J/m² for this one", "WS₂ ends, before relaxing and in one cell of its face, in S, W at 1.6 Å", "ScCl₃ ends, before relaxing and in one cell of its face, in Cl₃, Sc₂ at 1.4 Å, Cl₃ at 2.8 Å"], "other_endings": [], "bonding": "shortest distance across 3.47 Å (Cl–S, the film's atom first); contacts within 1.17 times their covalent radii and 0.7 Å of both atoms' shortest: none", "structure": {"cell_A": [[6.335, 0.0, 0.0], [-3.167, 5.486, 0.0], [0.0, 0.0, 60.48]], "symbols": "S W S S W S S W S S W S S W S S W S S W S S W S S W S S W S S W S S W S S W S S W S S W S S W S Cl Cl Cl Sc Sc Cl Cl Cl Cl Cl Cl Sc Sc Cl Cl Cl Cl Cl Cl Sc Sc Cl Cl Cl Cl Cl Cl Sc Sc Cl Cl Cl", "substrate_atoms": 48, "positions_from_the_learned_potential_A": [[1.58, 0.91, 7.48], [-0.0, 1.83, 9.04], [1.58, 0.91, 10.61], [-0.0, 1.83, 13.66], [1.58, 0.91, 15.22], [-0.0, 1.83, 16.78], [1.58, 0.91, 19.87], [-0.0, 1.83, 21.43], [1.58, 0.91, 22.99], [-0.0, 1.82, 26.04], [1.58, 0.91, 27.61], [-0.0, 1.83, 29.17], [0.0, 3.66, 7.48], [-1.58, 4.57, 9.04], [0.0, 3.66, 10.61], [-1.58, 4.57, 13.66], [-0.0, 3.66, 15.22], [-1.58, 4.57, 16.78], [-0.0, 3.66, 19.87], [-1.58, 4.57, 21.43], [-0.0, 3.66, 22.99], [-1.59, 4.56, 26.04], [-0.0, 3.65, 27.61], [-1.59, 4.56, 29.17], [4.75, 0.91, 7.48], [3.17, 1.83, 9.04], [4.75, 0.91, 10.61], [3.17, 1.83, 13.66], [4.75, 0.91, 15.22], [3.17, 1.83, 16.78], [4.75, 0.91, 19.87], [3.17, 1.83, 21.43], [4.75, 0.91, 22.99], [3.17, 1.82, 26.04], [4.75, 0.9, 27.61], [3.17, 1.82, 29.17], [3.17, 3.66, 7.48], [1.58, 4.57, 9.04], [3.17, 3.66, 10.61], [1.58, 4.57, 13.66], [3.17, 3.66, 15.22], [1.58, 4.57, 16.78], [3.17, 3.66, 19.87], [1.58, 4.57, 21.43], [3.17, 3.66, 22.99], [1.58, 4.56, 26.04], [3.16, 3.65, 27.61], [1.58, 4.56, 29.17], [3.54, 4.59, 53.0], [0.6, 2.62, 53.0], [3.54, 0.67, 52.99], [1.51, 4.45, 51.58], [1.51, 0.8, 51.57], [5.8, 0.67, 50.16], [2.42, 2.63, 50.16], [-0.53, 4.58, 50.16], [3.55, 0.94, 47.08], [-2.56, 4.44, 47.09], [0.36, 2.5, 47.09], [1.51, 0.8, 45.67], [4.67, 2.63, 45.65], [2.63, 2.48, 44.23], [-0.76, 4.47, 44.23], [-0.51, 0.93, 44.23], [0.38, 2.77, 41.17], [3.78, 0.79, 41.18], [3.53, 4.33, 41.18], [4.67, 2.63, 39.76], [1.51, 4.46, 39.74], [-0.54, 4.31, 38.32], [5.57, 0.81, 38.32], [2.66, 2.76, 38.32], [3.57, 4.6, 35.27], [0.59, 2.64, 35.27], [3.56, 0.71, 35.27], [1.52, 4.48, 33.88], [1.52, 0.82, 33.87], [5.82, 0.68, 32.43], [2.41, 2.66, 32.44], [-0.5, 4.62, 32.43]], "relaxed_positions_A": [[1.58, 0.91, 7.48], [-0.0, 1.83, 9.04], [1.58, 0.91, 10.61], [0.0, 1.83, 13.66], [1.58, 0.91, 15.22], [0.0, 1.83, 16.78], [1.58, 0.91, 19.87], [0.0, 1.83, 21.43], [1.58, 0.91, 22.99], [-0.0, 1.82, 26.06], [1.58, 0.91, 27.62], [0.0, 1.83, 29.18], [0.0, 3.66, 7.48], [-1.58, 4.57, 9.04], [0.0, 3.66, 10.61], [-1.58, 4.57, 13.66], [0.0, 3.66, 15.22], [-1.58, 4.57, 16.78], [0.0, 3.66, 19.87], [-1.58, 4.57, 21.43], [0.0, 3.66, 22.99], [-1.59, 4.56, 26.06], [-0.0, 3.65, 27.62], [-1.59, 4.56, 29.18], [4.75, 0.91, 7.48], [3.17, 1.83, 9.04], [4.75, 0.91, 10.61], [3.17, 1.83, 13.66], [4.75, 0.91, 15.22], [3.17, 1.83, 16.78], [4.75, 0.91, 19.87], [3.17, 1.83, 21.43], [4.75, 0.91, 22.99], [3.17, 1.82, 26.06], [4.75, 0.91, 27.62], [3.17, 1.82, 29.18], [3.17, 3.66, 7.48], [1.58, 4.57, 9.04], [3.17, 3.66, 10.61], [1.58, 4.57, 13.66], [3.17, 3.66, 15.22], [1.58, 4.57, 16.78], [3.17, 3.66, 19.87], [1.58, 4.57, 21.43], [3.17, 3.66, 22.99], [1.58, 4.56, 26.06], [3.16, 3.65, 27.62], [1.58, 4.56, 29.19], [3.55, 4.6, 53.0], [0.61, 2.63, 53.0], [3.54, 0.68, 53.0], [1.51, 4.46, 51.58], [1.51, 0.81, 51.58], [5.8, 0.68, 50.16], [2.42, 2.64, 50.16], [-0.52, 4.59, 50.17], [3.56, 0.95, 47.09], [-2.55, 4.45, 47.09], [0.37, 2.51, 47.09], [1.51, 0.81, 45.68], [4.68, 2.64, 45.65], [2.64, 2.49, 44.24], [-0.76, 4.48, 44.24], [-0.51, 0.94, 44.24], [0.39, 2.78, 41.18], [3.78, 0.8, 41.18], [3.54, 4.34, 41.18], [4.68, 2.64, 39.77], [1.51, 4.47, 39.74], [-0.53, 4.32, 38.33], [5.58, 0.82, 38.33], [2.66, 2.77, 38.33], [3.57, 4.6, 35.3], [0.6, 2.65, 35.3], [3.56, 0.71, 35.3], [1.52, 4.48, 33.89], [1.52, 0.82, 33.88], [5.82, 0.69, 32.47], [2.42, 2.66, 32.47], [-0.51, 4.61, 32.47]], "largest_force_eV_per_A": 0.043}, "run_times": ["structure search with the learned potential PET-MAD and D3 (80 atoms): 84 s on 16 vCPUs (Intel Xeon).", "r²SCAN+rVV10 potentials and edges of a bulk crystal in our DFT code, 2 runs (6 to 8 atoms): 7 s each on 16 vCPUs (AMD EPYC).", "HSE06 band edges of a bulk crystal in our DFT code, 2 runs (6 to 8 atoms): 10 to 12 s each on 16 vCPUs (AMD EPYC).", "r²SCAN+rVV10 relaxation of a slab in our DFT code, 3 runs (32 to 80 atoms): 34 to 117 s each on 16 vCPUs (AMD EPYC, Intel Xeon).", "r²SCAN+rVV10 single point of a slab in our DFT code, 3 runs (32 to 80 atoms): 24 to 55 s each on 16 vCPUs (AMD EPYC, Intel Xeon)."]}